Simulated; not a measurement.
{"formula": "Sc4GeCl6", "space_group": "Pbam", "property": "orbital make-up of the electronic states", "method": {"name": "r²SCAN+rVV10, with Löwdin's projections of the states", "program": "our DFT code", "known_error": "In our tests on 61 crystals, our DFT code and VASP agreed within 0.05 eV on a centre and 1 point on a share nine times in ten, but another choice of orbitals often changes a share by 10 to 60% of itself, and typically moves a centre by 0.1 eV, or by 0.3 for an early metal's d and 0.7 for a metal's p."}, "notes": ["Our DFT code projects the states on free atoms' orbitals, made orthogonal by Löwdin's method, and our own script averages over energy, so counts and shares are approximate.", "A shell's centre is the mean energy of the middle 80% of its filled states, over all its element's atoms, and its marks are the means around their 10% and 90% points. Its count includes its share of the bonds, so a formally empty shell has one too.", "Energies are from the Fermi level, and states are counted down to −17 eV. A shell may have gaps between its marks, so its centre is a mean and needn't be a level. Weight in a distant band can pull a mark far out, and the centre too.", "Densities of states are of both spins, and are converged to about 5%, except beside narrow peaks and in dips. Those at the Fermi level are averaged over about 0.1 eV, so beside a steep edge they take in its tail.", "The rest of the states lies in shells that aren't named, such as most elements' outer s, or in no orbital, as between the atoms. Most metals' empty p shells aren't projected on, so their neighbours' counts and shares take in part of that weight.", "The d shell of Sc is wide enough to take in part of the neighbours' states, so its weight in the filled states and at the Fermi level can be too high."], "values": {"filled_shells": {"Sc 3d": {"electrons_per_atom": 1.7, "centre_eV": -3.26, "lower_mark_eV": -6.9, "upper_mark_eV": -0.2}, "Ge 4s": {"electrons_per_atom": 1.4, "centre_eV": -9.18, "lower_mark_eV": -9.7, "upper_mark_eV": -7.3}, "Ge 4p": {"electrons_per_atom": 3.4, "centre_eV": -2.5, "lower_mark_eV": -4.7, "upper_mark_eV": -1.9}, "Cl 3p": {"electrons_per_atom": 5.5, "centre_eV": -5.92, "lower_mark_eV": -6.9, "upper_mark_eV": -5.0}}, "states_at_the_fermi_level_per_eV_per_atom": 0.37, "mean_states_per_eV_per_atom_in_ranges_from_the_fermi_level": {"−1.5 to 0 eV": 0.15, "−0.3 to 0 eV": 0.49, "0 to 0.3 eV": 0.4, "0 to 1.5 eV": 0.63}, "shares_at_the_fermi_level_percent": {"Sc 3d": 89, "Cl 3p": 6, "Ge 4p": 1, "the rest": 4}, "states_at_the_fermi_level_per_eV_per_atom_of_its_element": {"Sc 3d": 0.91, "Ge 4s": 0.001, "Ge 4p": 0.038, "Cl 3p": 0.038}}, "structure": {"cell": {"a": 11.996, "b": 12.689, "c": 3.692}, "sites": [["Sc", "4g", 0.1232, 0.1632, 0], ["Sc", "4h", 0.1237, 0.9164, 0.5], ["Ge", "2a", 0, 0, 0], ["Cl", "4g", 0.2534, 0.8338, 0], ["Cl", "4h", 0.0055, 0.2544, 0.5], ["Cl", "4h", 0.2474, 0.5879, 0.5]], "relaxed_in": "r²SCAN+rVV10", "starting_structure": "a guess, made by putting other elements into another crystal's structure, and relaxing or resizing it with learned potentials"}, "ground_state": {"method": "r²SCAN+rVV10", "program": "our DFT code", "energy_above_hull_meV_per_atom": 2, "magnetic_order": "none"}, "notes_on_the_results": {"notes": ["Within 1.5 eV of the Fermi level the density of states, per eV and atom and averaged over about 0.1 eV, is highest (1.65) at +1.40 eV. Unaveraged, it is under 0.002, as in a gap or a very light band, from about −0.98 to −0.48 eV."]}, "run_times": {"this_property": ["Our DFT code, r²SCAN+rVV10 single point with density of states (22 atoms, 90 k-points, 648-point k-mesh for the density of states): 2.8 min on 16 vCPUs (Intel Xeon)."]}}